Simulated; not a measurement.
{"formula": "RaAuF6", "space_group": "P-1", "property": "Bader charges", "method": {"name": "r²SCAN, with Bader's analysis of the density", "program": "our DFT code", "known_error": "In our tests on over 100 crystals, our DFT code's and VASP's mean charges of an element differed by 0.01 e in the median, and by about 0.3 e at most, in perchlorates, where our DFT code's match a calculation with all the electrons."}, "notes": ["Sites are numbered by element in the order of the structure's list, and are given only where an element's atoms differ by 0.05 e or more.", "A Bader charge is not an oxidation state: in a salt it's usually smaller, and in an alloy it also counts how the atoms share the space.", "Our own script averages the atoms' charges, and gives any maximum of the density on a bond between two like atoms of a non-metal or metalloid to those atoms.", "The values leave out spin–orbit coupling.", "The remaining notes are on the crystal's structure and ground state.", "Nearly all the compounds of Ra from which the hull is built are copies of like elements' compounds, so a missing competing phase is likelier than usual.", "r²SCAN can choose the wrong magnetic order, or give one to a crystal that really has none."], "caution": "The crystal's structure or ground state is in some doubt; see the notes after the results.", "values": {"mean_charges_e": {"Ra": 1.82, "Au": 1.89, "F": -0.62}, "charges_of_unlike_sites_e": {"F1": -0.59, "F2": -0.59, "F3": -0.67}, "mean_basin_volumes_Å3": {"Ra": 26.6, "Au": 13.1, "F": 14.0}}, "structure": {"cell": {"a": 4.786, "b": 5.107, "c": 5.212, "alpha": 95.82, "beta": 98.1, "gamma": 98.21}, "sites": [["Ra", "1a", 0, 0, 0], ["Au", "1h", 0.5, 0.5, 0.5], ["F", "2i", 0.1621, 0.5623, 0.2762], ["F", "2i", 0.2739, 0.1708, 0.5595], ["F", "2i", 0.4327, 0.7397, 0.8444]], "relaxed_in": "r²SCAN", "starting_structure": "a guess, made by putting other elements into another crystal's structure, with its cell estimated from like compounds, by learned potentials and a fit to DFT's volumes"}, "ground_state": {"method": "r²SCAN", "program": "our DFT code", "energy_above_hull_meV_per_atom": 0, "magnetic_order": "antiferromagnetic"}, "notes_on_the_results": {"notes": ["The remaining notes are on the crystal's structure and ground state.", "Without a U, the gap in r²SCAN of a compound with moments on an open d shell can be several times too narrow."]}, "run_times": {"this_property": ["Our DFT code, r²SCAN single point with Bader charges (16 atoms, 168 k-points, spin-polarised): 58 s on 16 vCPUs (Intel Xeon)."]}}